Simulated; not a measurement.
{"material": "Fm-3m LaSe(100) on F-43m GaP(100)", "family": "metals on semiconductors and insulators", "design": {"substrate": "GaP", "film": "LaSe", "fit": 1}, "method": "One abrupt interface between two stoichiometric slabs in vacuum, at 0 K, with the film strained to the substrate. Each crystal was relaxed beforehand in r²SCAN+rVV10 in VASP. The learned potential PET-MAD ranked its faces and endings, and with D3 chose the arrangement, and but for a ferromagnet set the film's thinning and inner displacements and each slab's far face, which DFT holds as they are. r²SCAN+rVV10 in our DFT code (PAW, 480 eV, dipole correction) relaxed up to 6 Å on each side of the interface, and the same atoms of each slab alone, for up to three pairs of endings. The values are those of the pair with the highest work of separation less what its two cuts cost in the potential. Band edges are those of the unstrained bulk crystals in HSE06, plus any spin–orbit shift from r²SCAN in VASP, lined up by the atoms' potentials in each slab's middle, and followed to the interface along any field there.", "check_against_measurements": {"summary": "The barriers were compared with published measurements on 249 pairs, whatever face was measured and with a pair's two barriers related by its measured gap, and were 0.45 eV off for electrons and 0.53 for holes (root mean square), with the largest misses on wide gaps. Their differences between two substrates under one metal beat predicting none, though for electrons only narrowly without the gaps of over 5 eV, but those between two metals on one substrate didn't: they were 0.44 eV off against 0.38, though 70% of those measured at 0.2 eV or more had the right sign. The works were compared with those of 62 pairs, mostly from liquid drops on ceramics or glass and then raised by 28% (the median by which the solid metals' calculated surface energies exceed their liquids' measured surface tensions), and were 0.76 J/m² too high on average, most of all on nitrides, SiC and diamond, and their differences were worse than predicting none (1.04 against 0.54 J/m²). The dipole is unchecked. Where two metals' barriers were calculated to differ by 0.65 eV or more, the measured difference was typically a third of that, so a ranking of metals is the calculation's, and may not hold in real contacts. The 25 electron barriers that were calculated at 0.6 eV or less, with 1.5 eV or more for holes, were 0.5 eV too low on average. About a fifth of the library was added after this comparison: most of its magnets, ordered alloys and semimetals, every crystal of over 24 atoms, and those with Pr, Nd or a noble gas. Eleven electron barriers with those metals, seven of them Cr's, were then 0.77 eV off, or 0.43 without Cr on BN, which was 2.2 eV too low. Three more were stopped unfinished.", "properties": {"electron barrier": {"bar": "missed, with an error in a change of substrate of 0.63 eV, against a bar of 0.40 and 1.31 for predicting no change", "least_change_taken_as_resolved": "0.65 eV"}, "hole barrier": {"bar": "missed, with an error in a change of substrate of 0.80 eV, against a bar of 0.40 and 1.71 for predicting no change", "least_change_taken_as_resolved": "0.8 eV"}}, "failed": {"a barrier's change between two metals on one substrate": "an error of 0.44 eV, against a bar of 0.40 and 0.38 for predicting no change", "work of separation": "an error in a change of 1.04 J/m², against a bar of 0.45 and 0.54 for predicting no change"}}, "known_limit": "Against measurements of liquid metals on crystals with a gap, this method's works of separation did worse than predicting no change. They are those of ideal, clean faces, and can be many times the measured ones, above all on diamond, SiC and nitrides. Where a line on other endings gives only their values, their warnings weren't printed. Such an ending may have a field, charge in its bands, next to no gap or rearranged atoms, as about half of those in a test of junctions did. Our DFT code often warns that a k-mesh, which is shifted off Γ, lacks the crystal's symmetry. For 107 bulk crystals with that warning, the HSE06 gaps were within 0.1 eV of VASP's. Its effect on the slabs is untested.", "warnings": ["GaP's bare levels, and so the dipole, are those of its partly filled plane, and may be far from a real surface's.", "Nothing tests whether the two crystals would react, or whether this interface could be grown. Other faces, endings or oxygen contents can give very different values."], "caution": "Some of these results are doubtful; see the notes after them.", "substrate": {"formula": "GaP", "space_group": "F-43m", "lattice_lengths_A": [5.434, 5.434, 5.434], "face": "(100)", "cells_in_the_ending": 2, "outer_planes_before_relaxing": "Ga, P₂ at 1.4 Å, Ga₂ at 2.7 Å", "hse06_gap_eV": 2.21, "spin_orbit_coupling_included": true, "bare_ionisation_energy_eV": 5.3, "bare_electron_affinity_eV": 3.08}, "film": {"formula": "LaSe", "space_group": "Fm-3m", "lattice_lengths_A": [6.083, 6.083, 6.083], "face": "(100)", "cells_in_the_ending": 1, "outer_planes_before_relaxing": "LaSe, LaSe at 3.0 Å", "bare_work_function_eV": 2.3}, "fit": "8 cells of LaSe(100) on 10 of GaP(100), with [010] along [02-1], in 147.7 Å² and 204 atoms; the film is strained by −0.1% and −0.1% in the plane and +0.2% along its normal", "values": {"electron_barrier_eV": 1.11, "hole_barrier_eV": 1.1, "work_of_separation_J_per_m2": 1.37, "shortest_distance_across_A": 2.74, "interface_dipole_eV": -1.9}, "standard_errors": {}, "definitions": {"electron_barrier_eV": "The substrate's conduction edge less the Fermi level.", "hole_barrier_eV": "The Fermi level less the substrate's valence edge.", "work_of_separation_J_per_m2": "The energy to part the interface into two relaxed slabs, with the film still strained.", "shortest_distance_across_A": "The shortest distance between an atom of the substrate and one of the film.", "interface_dipole_eV": "How far joining raises the film's levels against the substrate's, from where a common vacuum level puts them."}, "search": ["the learned potential PET-MAD, with D3's dispersion, relaxed 32 placings of 2 pairs of endings, and has a work of separation of 1.18 J/m² for this one", "GaP(100) is made neutral by a partly filled outer plane, and ends, before relaxing and in 2 cells of its face, in Ga, P₂ at 1.4 Å, Ga₂ at 2.7 Å", "LaSe ends, before relaxing and in one cell of its face, in LaSe, LaSe at 3.0 Å"], "other_endings": ["in the same DFT with GaP ending in P, Ga₂ at 1.4 Å, P₂ at 2.7 Å, which ranks 0.23 J/m² behind: electron barrier 1.32 eV, hole barrier 0.89 eV, dipole −3.19 eV and work of separation 1.50 J/m²"], "bonding": "shortest distance across 2.74 Å (Se–Ga, the film's atom first); contacts within 1.17 times their covalent radii and 0.7 Å of both atoms' shortest: Se–Ga 2.0 per nm² at 2.74–2.82 Å, La–P 11.5 per nm² at 2.86–3.55 Å, La–Ga 8.1 per nm² at 3.00–3.57 Å", "structure": {"cell_A": [[-3.843, 11.528, 0.0], [-11.528, -3.843, 0.0], [0.0, 0.0, 43.2]], "symbols": "Ga P P Ga Ga P P Ga Ga P P Ga Ga P P Ga Ga P P Ga Ga P P Ga Ga P P Ga Ga P P Ga Ga P P Ga Ga P P Ga Ga P P Ga Ga P P Ga Ga P P Ga Ga P P Ga Ga P P Ga Ga P P Ga Ga P P Ga Ga P P Ga Ga P P Ga Ga P P Ga Ga P P Ga Ga P P Ga Ga P P Ga Ga P P Ga Ga P P Ga Ga P P Ga Ga P P Ga Ga P P Ga Ga P P Ga Ga P P Ga Ga P P Ga Ga P P Ga Ga P P Ga Ga P P Ga Ga P P Ga La Se La Se La Se La Se La Se La Se La Se La Se La Se La Se La Se La Se La Se La Se La Se La Se La Se La Se La Se La Se La Se La Se La Se La Se La Se La Se La Se La Se La Se La Se La Se La Se", "substrate_atoms": 140, "positions_from_the_learned_potential_A": [[-9.61, 5.77, 7.04], [-9.6, 3.59, 7.17], [-5.76, 4.1, 7.17], [-11.52, 3.84, 8.61], [-7.68, 3.84, 8.61], [-7.69, 5.76, 10.0], [-7.68, 1.92, 10.0], [-5.76, 1.92, 11.35], [-9.61, 1.92, 11.35], [-9.61, 3.84, 12.71], [-5.76, 3.84, 12.71], [-7.69, -0.0, 14.07], [-7.69, 3.84, 14.07], [-7.69, 5.76, 15.42], [-7.69, 1.92, 15.42], [-9.61, 5.76, 16.78], [-9.61, 1.92, 16.78], [-9.61, 3.84, 18.14], [-5.76, 3.84, 18.14], [-7.69, -0.0, 19.5], [-7.68, 3.84, 19.49], [-7.65, 5.74, 20.85], [-7.76, 1.92, 20.85], [-5.84, 1.9, 22.17], [-5.82, 5.77, 22.33], [-9.77, 3.79, 23.69], [-5.73, 3.81, 23.67], [-7.78, 2.65, 24.37], [-9.61, -1.92, 7.04], [-13.44, 7.43, 7.17], [-9.6, 7.94, 7.17], [-15.37, 7.68, 8.61], [-11.53, 7.68, 8.61], [-7.69, -1.92, 10.0], [-11.52, 5.76, 10.0], [-9.6, 5.76, 11.35], [-13.45, 5.76, 11.35], [-13.45, 7.69, 12.71], [-9.61, 7.69, 12.71], [-11.53, 3.84, 14.07], [-11.53, 7.69, 14.07], [-7.69, -1.92, 15.42], [-11.53, 5.76, 15.42], [-9.61, -1.92, 16.78], [-13.45, 5.76, 16.78], [-13.45, 7.69, 18.14], [-9.61, 7.69, 18.14], [-11.53, 3.88, 19.48], [-11.52, 7.7, 19.47], [-7.65, -1.93, 20.85], [-11.47, 5.8, 20.84], [-9.53, 5.67, 22.22], [-9.57, 9.57, 22.21], [-13.6, 7.77, 23.64], [-9.38, 7.59, 23.59], [-11.5, 7.08, 24.41], [-13.45, 1.92, 7.04], [-1.92, 3.59, 7.17], [-9.6, 0.25, 7.17], [-3.84, 3.84, 8.61], [-11.53, -0.0, 8.61], [-11.53, 1.92, 10.0], [-11.52, -1.92, 10.0], [-9.6, -1.92, 11.35], [-1.92, 1.92, 11.35], [-1.92, 3.84, 12.71], [-9.61, -0.0, 12.71], [-0.0, 0.0, 14.07], [-11.53, -0.0, 14.07], [-11.53, 1.92, 15.42], [-11.53, -1.92, 15.42], [-1.92, 5.76, 16.78], [-1.92, 1.92, 16.78], [-1.92, 3.84, 18.14], [-9.61, 0.0, 18.14], [-11.53, -3.82, 19.5], [-11.52, -0.06, 19.46], [-11.52, 1.88, 20.73], [-11.55, -1.92, 20.89], [-9.55, -1.88, 22.22], [-9.71, 1.91, 22.19], [-2.03, 3.88, 23.67], [-9.54, 0.07, 23.66], [-11.46, -1.18, 24.24], [-5.76, 9.61, 7.04], [-5.76, 7.43, 7.17], [-13.45, 4.1, 7.17], [-7.68, 7.68, 8.61], [-3.84, 7.68, 8.61], [-3.84, 9.61, 10.0], [-3.84, 5.76, 10.0], [-13.44, 1.92, 11.35], [-5.76, 5.76, 11.35], [-5.76, 7.69, 12.71], [-13.45, 3.84, 12.71], [-3.84, 3.84, 14.07], [-3.84, 7.69, 14.07], [-3.84, 9.61, 15.42], [-3.84, 5.76, 15.42], [-5.76, 9.61, 16.78], [-5.76, 5.76, 16.78], [-5.76, 7.69, 18.14], [-13.45, 3.84, 18.14], [-3.86, 3.86, 19.49], [-3.85, 7.7, 19.52], [-3.87, 9.66, 20.87], [-3.91, 5.76, 20.88], [-13.42, 1.85, 22.06], [-13.44, 5.91, 22.13], [-5.68, 7.75, 23.75], [-13.09, 3.9, 23.25], [-3.47, 6.97, 24.19], [-5.76, 1.92, 7.04], [-5.76, -0.25, 7.17], [-1.92, 0.25, 7.17], [-7.68, -0.0, 8.61], [-3.84, -0.0, 8.61], [-3.84, 1.92, 10.0], [-7.68, 9.6, 10.0], [-5.76, 9.61, 11.35], [-5.76, -1.92, 11.35], [-5.76, -0.0, 12.71], [-1.92, 0.0, 12.71], [-7.69, 7.69, 14.07], [-3.84, 0.0, 14.07], [-3.84, 1.92, 15.42], [-7.69, 9.61, 15.42], [-5.76, 1.92, 16.78], [-9.61, 9.61, 16.78], [-5.76, -0.0, 18.14], [-1.92, 0.0, 18.14], [-7.68, 7.68, 19.51], [-3.84, -0.01, 19.5], [-3.89, 1.92, 20.83], [-7.63, 9.6, 20.88], [-5.72, 9.68, 22.34], [-2.01, 1.94, 22.22], [-5.98, -0.1, 23.65], [-2.15, 0.12, 23.79], [-4.26, 1.35, 24.43], [-4.94, 0.67, 35.87], [-7.82, -0.29, 36.16], [-7.82, -0.29, 33.01], [-4.94, 0.67, 32.96], [-4.92, 0.64, 29.98], [-7.81, -0.27, 29.89], [-7.83, -0.06, 26.06], [-4.89, 0.43, 27.07], [-6.86, 6.44, 35.87], [-9.74, 5.47, 36.16], [-9.74, 5.47, 33.01], [-6.86, 6.43, 32.96], [-6.91, 6.42, 29.96], [-9.78, 5.49, 29.82], [-9.78, 5.5, 26.29], [-6.97, 6.33, 26.94], [-4.94, 10.28, 35.87], [-7.82, 9.32, 36.16], [-7.82, 9.31, 33.01], [-4.94, 10.27, 32.96], [-4.96, 10.28, 29.97], [-7.82, 9.29, 29.94], [-7.76, 9.45, 25.25], [-5.0, 10.28, 26.95], [-10.7, -1.25, 35.87], [-2.06, 1.63, 36.16], [-2.06, 1.63, 33.01], [-10.7, -1.25, 32.96], [-10.69, -1.22, 29.95], [-2.03, 1.63, 29.85], [-1.95, 1.73, 26.36], [-10.59, -1.22, 27.0], [-3.02, 4.51, 35.87], [-5.9, 3.55, 36.16], [-5.9, 3.55, 33.01], [-3.02, 4.51, 32.96], [-2.99, 4.5, 29.99], [-5.89, 3.53, 29.86], [-5.71, 3.42, 26.58], [-2.96, 4.56, 27.06], [-12.62, 4.51, 35.87], [-3.98, 7.4, 36.16], [-3.98, 7.39, 33.01], [-12.62, 4.51, 32.96], [-12.63, 4.5, 29.96], [-4.0, 7.38, 29.97], [-4.23, 7.39, 26.95], [-12.71, 4.5, 27.0], [-10.7, 8.36, 35.87], [-13.58, 7.4, 36.16], [-13.58, 7.39, 33.01], [-10.7, 8.35, 32.96], [-10.7, 8.39, 29.89], [-13.59, 7.4, 29.85], [-13.61, 7.39, 26.61], [-10.7, 8.52, 26.87], [-8.78, 2.59, 35.87], [-11.66, 1.63, 36.16], [-11.66, 1.63, 33.01], [-8.78, 2.59, 32.96], [-8.79, 2.59, 29.95], [-11.66, 1.63, 29.95], [-12.07, 2.09, 25.18], [-8.92, 2.66, 27.04]], "relaxed_positions_A": [[-9.61, 5.77, 7.04], [-9.6, 3.59, 7.17], [-5.76, 4.1, 7.17], [-11.52, 3.84, 8.61], [-7.68, 3.84, 8.61], [-7.69, 5.76, 10.0], [-7.68, 1.92, 10.0], [-5.76, 1.92, 11.35], [-9.61, 1.92, 11.35], [-9.61, 3.84, 12.71], [-5.76, 3.84, 12.71], [-7.69, 0.0, 14.07], [-7.69, 3.84, 14.07], [-7.69, 5.76, 15.42], [-7.69, 1.92, 15.42], [-9.61, 5.76, 16.78], [-9.61, 1.92, 16.78], [-9.61, 3.84, 18.14], [-5.76, 3.84, 18.14], [-7.69, -0.03, 19.49], [-7.68, 3.84, 19.48], [-7.68, 5.76, 20.81], [-7.77, 1.91, 20.82], [-5.84, 1.87, 22.13], [-5.87, 5.93, 22.28], [-9.72, 3.79, 23.68], [-5.87, 3.86, 23.5], [-7.74, 2.63, 24.38], [-9.61, -1.92, 7.04], [-13.44, 7.43, 7.17], [-9.6, 7.94, 7.17], [-15.37, 7.68, 8.61], [-11.53, 7.68, 8.61], [-7.69, -1.92, 10.0], [-11.52, 5.76, 10.0], [-9.6, 5.76, 11.35], [-13.45, 5.76, 11.35], [-13.45, 7.69, 12.71], [-9.61, 7.69, 12.71], [-11.53, 3.84, 14.07], [-11.53, 7.69, 14.07], [-7.69, -1.92, 15.42], [-11.53, 5.76, 15.42], [-9.61, -1.92, 16.78], [-13.45, 5.76, 16.78], [-13.45, 7.69, 18.14], [-9.61, 7.69, 18.14], [-11.53, 3.89, 19.49], [-11.53, 7.65, 19.52], [-7.63, -1.95, 20.86], [-11.55, 5.75, 20.94], [-9.55, 5.67, 22.19], [-9.53, 9.58, 22.22], [-13.53, 7.78, 23.7], [-9.33, 7.58, 23.57], [-11.41, 7.18, 24.44], [-13.45, 1.92, 7.04], [-1.92, 3.59, 7.17], [-9.6, 0.25, 7.17], [-3.84, 3.84, 8.61], [-11.53, -0.0, 8.61], [-11.53, 1.92, 10.0], [-11.52, -1.92, 10.0], [-9.6, -1.92, 11.35], [-1.92, 1.92, 11.35], [-1.92, 3.84, 12.71], [-9.61, 0.0, 12.71], [0.0, 0.0, 14.07], [-11.53, 0.0, 14.07], [-11.53, 1.92, 15.42], [-11.53, -1.92, 15.42], [-1.92, 5.76, 16.78], [-1.92, 1.92, 16.78], [-1.92, 3.84, 18.14], [-9.61, 0.0, 18.14], [-11.52, -3.85, 19.53], [-11.54, -0.03, 19.5], [-11.59, 1.94, 20.77], [-11.54, -1.92, 20.9], [-9.53, -1.9, 22.2], [-9.73, 1.9, 22.16], [-1.87, 3.92, 23.5], [-9.56, 0.07, 23.67], [-11.34, -1.44, 24.36], [-5.76, 9.61, 7.04], [-5.76, 7.43, 7.17], [-13.45, 4.1, 7.17], [-7.68, 7.68, 8.61], [-3.84, 7.68, 8.61], [-3.84, 9.61, 10.0], [-3.84, 5.76, 10.0], [-13.44, 1.92, 11.35], [-5.76, 5.76, 11.35], [-5.76, 7.69, 12.71], [-13.45, 3.84, 12.71], [-3.84, 3.84, 14.07], [-3.84, 7.69, 14.07], [-3.84, 9.61, 15.42], [-3.84, 5.76, 15.42], [-5.76, 9.61, 16.78], [-5.76, 5.76, 16.78], [-5.76, 7.69, 18.14], [-13.45, 3.84, 18.14], [-3.86, 3.89, 19.51], [-3.85, 7.73, 19.53], [-3.82, 9.65, 20.96], [-3.93, 5.8, 20.87], [-13.49, 2.04, 22.12], [-13.46, 5.69, 22.4], [-5.74, 7.77, 23.74], [-13.45, 3.72, 23.73], [-3.85, 4.87, 24.32], [-5.76, 1.92, 7.04], [-5.76, -0.25, 7.17], [-1.92, 0.25, 7.17], [-7.68, -0.0, 8.61], [-3.84, -0.0, 8.61], [-3.84, 1.92, 10.0], [-7.68, 9.6, 10.0], [-5.76, 9.61, 11.35], [-5.76, -1.92, 11.35], [-5.76, 0.0, 12.71], [-1.92, 0.0, 12.71], [-7.69, 7.69, 14.07], [-3.84, 0.0, 14.07], [-3.84, 1.92, 15.42], [-7.69, 9.61, 15.42], [-5.76, 1.92, 16.78], [-9.61, 9.61, 16.78], [-5.76, 0.0, 18.14], [-1.92, 0.0, 18.14], [-7.69, 7.71, 19.5], [-3.84, -0.01, 19.5], [-3.88, 1.93, 20.82], [-7.61, 9.62, 20.87], [-5.74, 9.64, 22.36], [-2.0, 1.9, 22.23], [-5.97, -0.06, 23.61], [-2.11, 0.09, 23.79], [-4.19, 1.22, 24.49], [-4.82, 0.68, 35.81], [-7.7, -0.28, 36.1], [-7.7, -0.28, 32.95], [-4.81, 0.68, 32.9], [-4.8, 0.66, 29.95], [-7.7, -0.26, 29.81], [-7.72, -0.09, 26.02], [-4.76, 0.43, 27.05], [-6.74, 6.45, 35.81], [-9.62, 5.49, 36.1], [-9.62, 5.48, 32.95], [-6.73, 6.44, 32.9], [-6.74, 6.45, 29.87], [-9.63, 5.51, 29.72], [-9.65, 5.54, 26.27], [-6.77, 6.39, 26.86], [-4.82, 10.29, 35.81], [-7.7, 9.33, 36.1], [-7.7, 9.33, 32.95], [-4.81, 10.28, 32.9], [-4.83, 10.25, 29.9], [-7.7, 9.3, 29.87], [-7.63, 9.25, 25.31], [-4.81, 10.2, 26.89], [-10.58, -1.24, 35.81], [-1.93, 1.64, 36.1], [-1.93, 1.64, 32.95], [-10.58, -1.24, 32.9], [-10.58, -1.22, 29.93], [-1.91, 1.62, 29.74], [-1.84, 1.61, 26.41], [-10.44, -1.22, 27.01], [-2.89, 4.53, 35.81], [-5.77, 3.56, 36.1], [-5.77, 3.56, 32.95], [-2.89, 4.52, 32.9], [-2.87, 4.52, 29.93], [-5.76, 3.55, 29.75], [-5.6, 3.46, 26.56], [-2.67, 4.54, 27.02], [-12.5, 4.53, 35.81], [-3.85, 7.41, 36.1], [-3.85, 7.4, 32.95], [-12.5, 4.52, 32.9], [-12.5, 4.49, 29.92], [-3.85, 7.39, 29.77], [-3.87, 7.37, 26.09], [-12.47, 4.46, 26.97], [-10.58, 8.37, 35.81], [-13.46, 7.41, 36.1], [-13.46, 7.4, 32.95], [-10.58, 8.36, 32.9], [-10.57, 8.4, 29.88], [-13.46, 7.4, 29.78], [-13.43, 7.33, 26.65], [-10.54, 8.55, 26.85], [-8.66, 2.6, 35.81], [-11.54, 1.64, 36.1], [-11.54, 1.64, 32.95], [-8.66, 2.6, 32.9], [-8.67, 2.61, 29.93], [-11.53, 1.64, 29.89], [-11.66, 1.97, 25.16], [-8.79, 2.68, 27.0]], "largest_force_eV_per_A": 0.063}, "notes_on_the_results": {"warnings": ["The interface has rearranged, moving an atom of Ga in GaP by 2.9 Å and an atom of La in LaSe by 1.7 Å. The work includes that, and another search could end elsewhere."]}, "run_times": ["structure search with the learned potential PET-MAD and D3 (204 atoms): 519 s on 16 vCPUs (AMD EPYC).", "r²SCAN+rVV10 potentials and edges of a bulk crystal in our DFT code (2 atoms): 3 s on 16 vCPUs (AMD EPYC).", "HSE06 band edges of a bulk crystal in our DFT code (2 atoms): 8 s on 16 vCPUs (Intel Xeon).", "r²SCAN+rVV10 relaxation of a slab in our DFT code, 5 runs (64 to 204 atoms): 98 to 3,701 s each on 16 vCPUs (AMD EPYC, Intel Xeon).", "r²SCAN+rVV10 single point of a slab in our DFT code, 4 runs (140 to 204 atoms): 105 to 567 s each on 60 vCPUs (AMD EPYC).", "r²SCAN+rVV10 single point of a slab in our DFT code (64 atoms): 54 s on 16 vCPUs (AMD EPYC)."]}